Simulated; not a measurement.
{"title": "Electromigration barriers: the Ti interstitial in TiSi2", "crystal": {"formula": "TiSi2", "structure": "C54", "space group": "Fddd (70)", "r²SCAN conventional cell's edges in Å, and its angles": [4.779, 8.228, 8.522, 90.0, 90.0, 90.0]}, "method": "Plane-wave PAW DFT in our DFT code, in a periodic cell of 96 sites, at the perfect crystal's lattice at 0 K, with no spin–orbit coupling or zero-point energy. The learned potential PET-MAD proposed the starting structures, and gives none of the values. Structures and vibrations are r²SCAN's, without spin, with 0.25 eV of Gaussian smearing and k-points about 0.25 Å⁻¹ apart. Energies are single points on an interpolated mesh that is three times as fine, extrapolated from 0.15 eV of smearing to none, each with a search for lower electronic and magnetic states at 0.38 Å⁻¹. PBEsol and RPBE take those structures, scaled to their own volumes of the crystal. The smooth cutoff's middle is 360 eV in r²SCAN and 360 eV in the others. Each energy is corrected to zero pressure, by r²SCAN's stress and bulk modulus. The vibrations of the saddle of hop 4 and the saddle of hop 9 were run separately, in 16 minutes on an H100, and aren't among its listed runs.", "lab_check": "This method missed its lab check. The main method differed from the measured values of 12 energies of vacancies' formation and migration by 12% on average; 5 elements' activation energies of self-diffusion by 3% on average; 5 elements' diffusion coefficients at high temperatures by a factor of 6.9 on average (all too low); 7 tracers' activation energies in compounds by 27% on average (5 too high); and 4 tracers' diffusion coefficients in compounds by a factor of 110 on average (all too low). Those are in Al, Co, Cu, Mo, MoSi2, Ni2Si, Ni3Al, NiAl, TiAl and W, and we found no firm value for Ru, Rh or Ir. Only the compounds' tracers were outside our limits. Compounds were taken as exactly stoichiometric, though a slight excess of one element can move their energies by more than these misses.", "our_tests": "In r²SCAN, in five or six crystals of high symmetry, cells of over twice the size moved 24 single defects' formation energies by 2% on average (0.13 eV at most), and 10 vacancies' barriers by 2% (0.08 eV). One of those cells' 9 searches for an interstitial missed its lowest form, by 0.2 eV. Denser k-points moved such energies by under 1% on average, and prefactors by up to threefold. A second search, on another potential, repeated 20 of 20 defects' barriers, and VASP's single points differed on 13 by under 1% on average (0.04 eV at most). A search can still miss a lower form or route. ", "about": "As this defect travels it carries 1 Ti atom with it. A migration barrier is the highest saddle of the lowest route found on which the defect advances without end, over the lowest form that has the same atoms, which needn't lie on that route. How much it carries depends on its number too, so the activation energy adds its formation energy, with atoms taken from or given to the bulk. That is an effective energy at 300 °C, with the chemical potentials that the bulk's single defects set at the exact composition. Rates are from classical harmonic transition-state theory, with the forms in equilibrium with each other, and are poor for barriers under about 0.15 eV. All methods use r²SCAN's vibrations of all the free atoms, in which any mode under 1.0 THz counts as that, but for a saddle's unstable one. Diffusion is that of a walk on the listed hops. A hop with no prefactor of its own takes that of r²SCAN's limiting one, and a form with no vibrations of its own takes the entropy of r²SCAN's lowest. The walk's count of parallel paths can be threefold off. The temperatures stand for a working chip, an accelerated test and the hottest step in making its wiring, at zero pressure. The current's force isn't calculated here. Lengths are in Å, volumes in Å³, charges in e and moments in μB. Bader charges are rough, and are left out where the program found their basins unstable.", "search": {"about": "The potential tried the extra atom's hops, alone and in exchange with a neighbour. The defect could have at most two further misplaced atoms or empty sites, within about 5 Å. It sought no saddle over 7 eV. r²SCAN screened the likely hops by single points, and refined the lowest routes by climbing-image elastic bands.", "on the potential": {"forms": 9, "elastic bands": 238}, "in r²SCAN": {"single points": 25, "relaxations": 9, "elastic bands": 12}}, "effective formation energy of its lowest form, eV": {"r²SCAN": 3.8, "PBEsol": 4.09, "RPBE": 3.8, "spread": "0.29 eV, or 7% of their mean size"}, "supercell": [[0.0, 8.2276, 8.5219], [0.0, -8.2276, 8.5219], [9.5573, -8.2276, 0.0]], "perfect crystal, in r²SCAN": {"Si": {"mean Bader charge": -0.62, "mean Bader volume": 16.1}, "Ti": {"mean Bader charge": 1.25, "mean Bader volume": 9.7}}, "forms, with energies over each method's lowest": [{"form": 1, "energy, eV": {"r²SCAN": 0.0, "PBEsol": 0.0, "RPBE": 0.0}, "in r²SCAN": {"parts": [{"part": "Ti interstitial", "neighbours": {"Si": "2 at 2.39, 2 at 2.67, 2 at 2.69", "Ti": "2 at 2.50"}, "Bader charge": 0.9, "Bader volume": 10.8}], "dumbbell": "Ti and Si share Si's site, 2.39 Å apart.", "other atoms far off any site, with that distance": [["Si", 1.2], ["Si", 1.2]], "structure": {"elements, in order": "Si64Ti33", "positions": [[8.334, -4.8424, 6.4407], [0.1671, 1.6104, 8.7347], [-0.0036, 6.8927, 8.5166], [8.3772, -11.6125, 10.6651], [8.3483, -8.9127, 10.6704], [-0.0022, -2.8032, 12.7964], [-0.006, 2.7694, 12.7917], [5.9754, -3.3463, 6.4159], [5.9795, -0.7126, 6.3824], [7.1768, -2.7659, 8.5275], [7.1826, -13.7135, 8.5037], [5.9843, -7.4942, 10.6458], [5.977, -4.8359, 10.6576], [7.1654, -6.8957, 12.7892], [7.1968, -9.556, 4.2115], [8.3539, -3.405, 10.6467], [8.3695, -8.9253, 2.1192], [-0.0019, -2.8245, 4.2364], [0.005, 2.7264, 4.2615], [8.3654, -7.5028, 14.9069], [8.3576, -13.0745, 6.3867], [-0.0108, -6.9044, 8.5284], [-0.0764, -1.5125, 8.6398], [1.2102, 0.7208, 2.1157], [1.1798, -4.8497, 10.6653], [2.4239, 1.3208, 4.262], [2.3704, -1.3431, 12.8024], [1.1745, -3.4415, 6.4106], [1.4728, -0.9593, 6.248], [2.386, -2.8121, 8.5346], [2.4472, 2.8283, 8.5349], [3.6154, 0.7196, 6.3796], [3.6031, -4.8277, 14.8937], [4.7569, 1.3822, 8.486], [4.7936, -9.5488, 8.5089], [3.5774, -3.4133, 10.6668], [3.5263, -0.7716, 10.6392], [4.7757, -2.7859, 12.7838], [4.5008, -5.2116, 4.4042], [5.8063, 0.4463, 10.4394], [6.05, -4.6584, 2.0124], [6.2835, -6.3729, 3.6377], [7.1731, -9.5516, 12.7874], [5.9757, -3.3677, 14.8997], [5.9684, -8.8973, 6.3909], [7.1536, -11.0137, 8.5091], [7.1613, -5.4732, 8.533], [1.1976, 4.8425, 6.3903], [1.1817, -0.7233, 14.9218], [2.3961, 5.47, 8.5074], [2.3441, -5.4902, 8.564], [1.2166, 0.6746, 10.6882], [1.1995, 3.3999, 10.6581], [2.3582, 1.3371, 12.7946], [2.5169, -1.3572, 4.1634], [3.5875, -3.3588, 2.1176], [3.6294, -8.9083, 10.6102], [4.799, -2.7295, 4.2417], [4.7917, -5.4477, 12.7743], [3.5496, -7.4915, 6.3903], [3.4566, -4.8138, 6.4888], [4.7634, -6.8918, 8.5366], [4.7741, -1.3431, 8.516], [9.2473, -8.0256, 7.0145], [1.1998, -2.0577, 2.117], [0.0099, 4.1564, 8.5226], [1.1731, -6.1882, 6.4037], [-0.0058, -0.0067, 12.7921], [8.3467, -6.1876, 2.1418], [7.1847, -0.0055, 8.4878], [8.3751, -10.3084, 6.3653], [7.1704, -4.0939, 12.7848], [1.2344, 2.0726, 6.4025], [0.1465, -0.1149, 4.2441], [1.1949, -2.0726, 10.6752], [-0.0097, -4.1344, 8.5289], [3.599, -2.0376, 14.9059], [2.3744, -4.1333, 12.7902], [3.6073, 2.0552, 10.6767], [2.3661, 0.0015, 8.4974], [5.9832, -10.2642, 10.6452], [4.7787, -4.0983, -0.023], [5.8268, -6.0559, 6.4082], [4.7392, -8.2434, 4.2499], [8.3603, -2.077, 6.3894], [7.1556, -4.0901, 4.287], [8.346, -6.1654, 10.6864], [7.1841, -8.2109, 8.5104], [3.5891, -6.1733, 10.6575], [2.3843, -8.2252, 8.5167], [3.6223, -2.0914, 6.3949], [2.3513, -4.0795, 4.2573], [5.9792, -6.1641, 14.9039], [4.8003, 0.0173, 4.2486], [5.9636, -2.0996, 10.6516], [4.7737, -4.1132, 8.5353], [7.7653, -7.1991, 5.3262]]}}}, {"form": 2, "energy, eV": {"r²SCAN": 0.41, "PBEsol": 0.47, "RPBE": 0.37}, "in r²SCAN": {"parts": ["Ti on Si's site", {"part": "Si interstitial", "neighbours": {"Si": "3 at 2.24, 1 at 2.38", "Ti": "1 at 2.47, 1 at 2.59, 1 at 2.62"}}], "dumbbell": "Si and Si share Si's site, 2.25 Å apart.", "the parts' distances from each other, from an antisite's lattice site": [3.92], "other atoms far off any site, with that distance": [["Si", 1.1]]}}, {"form": 3, "energy, eV": {"r²SCAN": 0.43, "PBEsol": 0.42, "RPBE": 0.4}, "in r²SCAN": {"parts": ["Ti on Si's site", {"part": "Si interstitial", "neighbours": {"Si": "2 at 2.25, 1 at 2.34", "Ti": "1 at 2.36, 1 at 2.45, 2 at 2.65, 1 at 2.72"}}], "dumbbell": "Si and Si share Si's site, 2.26 Å apart.", "the parts' distances from each other, from an antisite's lattice site": [1.78], "other atoms far off any site, with that distance": [["Si", 1.16], ["Ti", 0.71]]}}, {"form": 4, "energy, eV": {"r²SCAN": 0.48, "PBEsol": 0.52, "RPBE": 0.44}, "in r²SCAN": {"parts": ["Ti on Si's site", {"part": "Si interstitial", "neighbours": {"Si": "2 at 2.24, 1 at 2.27, 1 at 2.37", "Ti": "1 at 2.47, 1 at 2.65, 2 at 2.72, 1 at 2.81"}}], "dumbbell": "Si and Si share Si's site, 2.26 Å apart.", "the parts' distances from each other, from an antisite's lattice site": [3.85], "other atoms far off any site, with that distance": [["Si", 1.01], ["Si", 0.68]]}}, {"form": 5, "energy, eV": {"r²SCAN": 0.68, "PBEsol": 0.71, "RPBE": 0.63}, "in r²SCAN": {"parts": ["Ti on Si's site", {"part": "Si interstitial", "neighbours": {"Si": "1 at 2.23, 1 at 2.25, 1 at 2.28, 1 at 2.39", "Ti": "1 at 2.49, 1 at 2.58, 1 at 2.60, 2 at 2.70"}}], "dumbbell": "Si and Si share Si's site, 2.28 Å apart.", "the parts' distances from each other, from an antisite's lattice site": [3.35], "other atoms far off any site, with that distance": [["Si", 1.23], ["Ti", 0.71]]}}, {"form": 6, "energy, eV": {"r²SCAN": 0.71, "PBEsol": 0.69, "RPBE": 0.61}, "in r²SCAN": {"parts": ["Ti on Si's site", {"part": "Si interstitial", "neighbours": {"Si": "1 at 2.23, 1 at 2.26, 1 at 2.38", "Ti": "1 at 2.36, 1 at 2.46, 1 at 2.63, 1 at 2.65, 1 at 2.72"}}], "dumbbell": "Si and Si share Si's site, 2.26 Å apart.", "the parts' distances from each other, from an antisite's lattice site": [1.86], "other atoms far off any site, with that distance": [["Si", 1.19]]}}], "hops, with energies likewise": [{"hop": 1, "from form": 1, "to form": 3, "moves": ["Ti goes 1.15 Å, from off the sites to Si's site", "Si goes 1.06 Å, from off the sites to Si's site", "Si goes 1.01 Å, from Si's site to off the sites"], "saddle, eV": {"r²SCAN": 0.5, "PBEsol": 0.48, "RPBE": 0.46}}, {"hop": 2, "from form": 4, "to form": 2, "moves": ["Si goes 1.49 Å, from Si's site to off the sites", "Si goes 1.36 Å, from off the sites to Si's site", "Si goes 1.22 Å, from Si's site to off the sites", "Si goes 1.01 Å, from off the sites to Si's site"], "saddle, eV": {"r²SCAN": 0.63, "PBEsol": 0.59, "RPBE": 0.52}}, {"hop": 3, "from form": 6, "to form": 2, "moves": ["Si goes 1.19 Å, from Si's site to off the sites", "Si goes 1.11 Å, from off the sites to Si's site"], "saddle, eV": {"r²SCAN": 0.74, "PBEsol": 0.72, "RPBE": 0.64}}, {"hop": 4, "from form": 4, "to form": 5, "moves": ["Si goes 1.46 Å, from Si's site to off the sites", "Ti goes 1.13 Å along about ⟨010⟩"], "saddle, eV": {"r²SCAN": 0.87, "PBEsol": 0.93, "RPBE": 0.82}, "r²SCAN Vineyard prefactor from form 1, THz": 15.0}, {"hop": 5, "from form": 6, "to form": 1, "moves": ["Si goes 1.92 Å", "Ti goes 1.18 Å along about ⟨1-11⟩, from Si's site to off the sites", "Si goes 1.12 Å, from Si's site to off the sites"], "saddle, eV": {"r²SCAN": 0.99, "PBEsol": 0.94, "RPBE": 0.86}, "r²SCAN Vineyard prefactor from form 1, THz": 30.0}, {"hop": 6, "from form": 2, "to form": 3, "moves": ["Si goes 2.03 Å along about ⟨-122⟩, from Si's site to off the sites", "Si goes 1.68 Å, from off the sites to Si's site", "Si goes 1.31 Å, from Si's site to off the sites", "Si goes 1.02 Å, from off the sites to Si's site"], "saddle, eV": {"r²SCAN": 1.02, "PBEsol": 1.06, "RPBE": 0.92}, "r²SCAN Vineyard prefactor from form 1, THz": 9.7}, {"hop": 7, "from form": 3, "to form": 3, "moves": ["Si goes 1.6 Å, from Si's site to off the sites", "Si goes 1.6 Å, from off the sites to Si's site", "Ti goes 1.32 Å along about ⟨010⟩", "Si goes 1.15 Å, from off the sites to Si's site", "Si goes 1.15 Å, from Si's site to off the sites"], "saddle, eV": {"r²SCAN": 1.09, "PBEsol": 1.04, "RPBE": 0.96}, "r²SCAN Vineyard prefactor from form 1, THz": 52.0}, {"hop": 8, "from form": 3, "to form": 1, "moves": ["Ti goes 2.12 Å along about ⟨22-1⟩, from Si's site to off the sites", "Si goes 1.74 Å, from off the sites to Si's site", "Si goes 1.09 Å, from Si's site to off the sites", "Si goes 1.23 Å, from Si's site to off the sites", "Si goes 1.19 Å, from off the sites to Si's site"], "saddle, eV": {"r²SCAN": 1.13, "PBEsol": 1.12, "RPBE": 1.01}, "r²SCAN Vineyard prefactor from form 1, THz": 19.0, "note": "To within 0.15 Å, its saddle is also that of hop 9, and they share its rate in the diffusion."}, {"hop": 9, "from form": 3, "to form": 3, "moves": ["Si goes 1.61 Å, from off the sites to Si's site", "Si goes 1.61 Å, from Si's site to off the sites", "Ti goes 1.37 Å along about ⟨120⟩", "Si goes 1.17 Å, from off the sites to Si's site", "Si goes 1.17 Å, from Si's site to off the sites"], "saddle, eV": {"r²SCAN": 1.13, "PBEsol": 1.12, "RPBE": 1.01}, "r²SCAN Vineyard prefactor from form 1, THz": 19.0, "note": "To within 0.15 Å, its saddle is also that of hop 8, and they share its rate in the diffusion."}], "directions": {"along a": {"the hops in one period of r²SCAN's route, each in some orientation and sense": [5, 5, 3, 2, 4, 4, 2, 3, 5, 5, 3, 2, 4, 4, 2, 3], "limiting hop": {"r²SCAN": 5, "PBEsol": 5, "RPBE": 5}, "migration barrier, eV": {"r²SCAN": 0.99, "PBEsol": 0.94, "RPBE": 0.86, "spread": "0.13 eV, or 14% of their mean size"}, "activation energy, with its formation, eV": {"r²SCAN": 4.79, "PBEsol": 5.03, "RPBE": 4.66, "spread": "0.36 eV, or 8% of their mean size"}, "r²SCAN migration volume": 1.4, "rates": {"r²SCAN unstable mode, i THz": 2.1, "r²SCAN Vineyard prefactor from form 1, in the fixed cell, THz": 30.0, "prefactor with thermal expansion, as used, THz": 50.0, "log10 of the passages over one such saddle each way, per second, over the number of defects in the lowest form": {"100 °C": {"r²SCAN": 0.3, "PBEsol": 1.0, "RPBE": 2.0, "spread": 1.7}, "300 °C": {"r²SCAN": 5.0, "PBEsol": 5.4, "RPBE": 6.1, "spread": 1.1}, "400 °C": {"r²SCAN": 6.3, "PBEsol": 6.7, "RPBE": 7.2, "spread": 0.9}}}, "log10 of the defect's own diffusion coefficient at 300 °C, in cm²/s": {"r²SCAN": -11.0, "PBEsol": -10.9, "RPBE": -10.0}, "limiting saddle, in r²SCAN": {"moving atoms": [{"element": "Si", "off the straight line": 0.67, "neighbours": {"Si": "1 at 2.23, 1 at 2.37, 1 at 2.64, 1 at 2.86", "Ti": "1 at 2.40, 1 at 2.43, 1 at 2.54, 1 at 2.83"}}, {"element": "Ti", "off the straight line": 0.29, "neighbours": {"Si": "2 at 2.43, 1 at 2.65, 1 at 2.69, 1 at 2.80, 1 at 2.86", "Ti": "1 at 2.53, 1 at 2.59, 3 at 3.01"}}, {"element": "Si", "off the straight line": 0.08, "neighbours": {"Si": "1 at 2.33, 1 at 2.49, 1 at 2.75, 1 at 2.82", "Ti": "1 at 2.43, 1 at 2.49, 1 at 2.56, 1 at 2.60, 1 at 2.64"}}], "structure": {"elements, in order": "Si64Ti33", "positions": [[8.3585, -4.7882, 6.4328], [1.0414, 2.0006, 9.3063], [-0.0178, 6.9143, 8.4956], [8.3382, -11.6608, 10.6536], [8.3508, -8.9845, 10.6799], [-0.0317, -2.8137, 12.7862], [-0.0564, 2.7132, 12.8209], [5.9488, -3.3754, 6.3854], [5.9587, -0.7199, 6.3662], [7.1401, -2.7701, 8.4972], [7.1465, -13.6955, 8.5039], [5.9614, -7.5115, 10.6568], [6.0006, -4.8424, 10.6193], [7.1672, -6.9076, 12.7632], [7.1971, -9.4637, 4.2503], [8.2939, -3.3552, 10.6344], [8.3318, -8.9386, 2.0637], [-0.0183, -2.7906, 4.25], [-0.0118, 2.7108, 4.2689], [8.3419, -7.5042, 14.9064], [8.3403, -13.0505, 6.3866], [-0.0203, -6.9041, 8.5047], [-0.021, -1.5022, 8.5856], [1.205, 0.7437, 2.0844], [1.1885, -4.8641, 10.6464], [2.3956, 1.3291, 4.255], [2.3764, -1.3636, 12.7898], [1.1775, -3.3868, 6.3953], [1.1218, -0.716, 6.3435], [2.3886, -2.8207, 8.5188], [2.6719, 3.0699, 8.2832], [3.5703, 0.705, 6.371], [3.712, -4.7939, 14.7644], [4.7545, 1.3449, 8.4614], [4.7584, -9.5521, 8.523], [3.5918, -3.432, 10.644], [3.5995, -0.8094, 10.6291], [4.7783, -2.7938, 12.7708], [4.6559, -5.3934, 4.2075], [5.8532, 0.6282, 10.527], [5.9333, -4.8288, 2.107], [6.7627, -6.6971, 3.9473], [7.1478, -9.5878, 12.7822], [5.986, -3.3479, 14.8885], [5.9522, -8.9342, 6.4053], [7.1526, -11.0335, 8.5241], [7.1802, -5.5491, 8.4821], [1.1895, 4.8475, 6.3672], [1.1826, -0.7123, 14.9088], [2.3805, 5.529, 8.5213], [2.3716, -5.4693, 8.5237], [1.3568, 0.3955, 10.8819], [1.0132, 3.6759, 10.872], [2.3837, 1.3861, 12.812], [2.4087, -1.3228, 4.2493], [3.5662, -3.3586, 2.129], [3.5843, -8.9304, 10.6384], [4.7668, -2.7656, 4.2589], [4.8288, -5.4833, 12.7141], [3.5616, -7.5098, 6.3864], [3.536, -4.833, 6.4142], [4.7591, -6.9099, 8.5248], [4.779, -1.3584, 8.4931], [9.2617, -7.4463, 8.0001], [1.1795, -2.0014, 2.1166], [0.0052, 4.1793, 8.5249], [1.1743, -6.1768, 6.3975], [-0.0377, -0.0277, 12.8196], [8.3471, -6.1787, 2.0916], [7.1446, -0.0022, 8.4773], [8.3548, -10.3051, 6.3859], [7.16, -4.0916, 12.7741], [1.215, 2.0751, 6.4257], [0.0671, -0.0755, 4.1254], [1.191, -2.1444, 10.6695], [-0.0158, -4.1523, 8.5192], [3.5944, -2.0413, 14.8969], [2.3665, -4.122, 12.7602], [3.4994, 2.0585, 10.5798], [2.3643, -0.0425, 8.5035], [5.9564, -10.2919, 10.6471], [4.8082, -4.0669, -0.0259], [5.8497, -6.1119, 6.3539], [4.7349, -8.2349, 4.24], [8.351, -2.0741, 6.3872], [7.1469, -4.1483, 4.2707], [8.3792, -6.2093, 10.6175], [7.0884, -8.3049, 8.5644], [3.5803, -6.1792, 10.6405], [2.3747, -8.2195, 8.503], [3.5589, -2.0601, 6.3892], [2.3863, -4.092, 4.2911], [5.9779, -6.1764, 14.8825], [4.7732, 0.0036, 4.2518], [5.9651, -2.0584, 10.6498], [4.7791, -4.1319, 8.511], [8.0687, -7.3593, 5.8816]]}}}, "along b": {"the hops in one period of r²SCAN's route, each in some orientation and sense": [7, 1, 1, 7, 1, 1], "limiting hop": {"r²SCAN": 7, "PBEsol": 7, "RPBE": 7}, "migration barrier, eV": {"r²SCAN": 1.09, "PBEsol": 1.04, "RPBE": 0.96, "spread": "0.13 eV, or 13% of their mean size"}, "activation energy, with its formation, eV": {"r²SCAN": 4.89, "PBEsol": 5.13, "RPBE": 4.76, "spread": "0.37 eV, or 8% of their mean size"}, "r²SCAN migration volume": 3.3, "rates": {"r²SCAN unstable mode, i THz": 2.6, "r²SCAN Vineyard prefactor from form 1, in the fixed cell, THz": 52.0, "prefactor with thermal expansion, as used, THz": 170.0, "log10 of the passages over one such saddle each way, per second, over the number of defects in the lowest form": {"100 °C": {"r²SCAN": -0.5, "PBEsol": 0.2, "RPBE": 1.3, "spread": 1.8}, "300 °C": {"r²SCAN": 4.6, "PBEsol": 5.1, "RPBE": 5.8, "spread": 1.2}, "400 °C": {"r²SCAN": 6.1, "PBEsol": 6.4, "RPBE": 7.1, "spread": 1.0}}}, "log10 of the defect's own diffusion coefficient at 300 °C, in cm²/s": {"r²SCAN": -10.6, "PBEsol": -10.2, "RPBE": -9.5}, "limiting saddle, in r²SCAN": {"moving atoms": [{"element": "Si", "off the straight line": 0.16, "neighbours": {"Si": "1 at 2.23, 2 at 2.34", "Ti": "1 at 2.34, 1 at 2.45, 1 at 2.59, 1 at 2.63, 1 at 2.66"}, "Bader charge": -0.87, "Bader volume": 15.7}, {"element": "Si", "off the straight line": 0.16, "neighbours": {"Si": "1 at 2.23, 2 at 2.34", "Ti": "1 at 2.34, 1 at 2.45, 1 at 2.59, 1 at 2.63, 1 at 2.66"}, "Bader charge": -0.87, "Bader volume": 15.7}, {"element": "Ti", "off the straight line": 0.01, "neighbours": {"Si": "2 at 2.34, 2 at 2.52, 2 at 2.76", "Ti": "1 at 2.42, 1 at 2.70"}, "Bader charge": 0.98, "Bader volume": 10.3}, {"element": "Si", "off the straight line": 0.21, "neighbours": {"Si": "1 at 2.23, 1 at 2.33, 1 at 2.60, 1 at 2.64", "Ti": "1 at 2.43, 2 at 2.58, 1 at 2.90"}, "Bader charge": -0.74, "Bader volume": 15.5}, {"element": "Si", "off the straight line": 0.21, "neighbours": {"Si": "1 at 2.23, 1 at 2.33, 1 at 2.60, 1 at 2.64", "Ti": "1 at 2.43, 2 at 2.58, 1 at 2.90"}, "Bader charge": -0.74, "Bader volume": 15.5}], "structure": {"elements, in order": "Si64Ti33", "positions": [[8.3605, -4.8224, 6.377], [0.0192, 1.3454, 8.5186], [0.019, 6.8823, 8.5254], [8.4074, -11.5966, 10.6519], [8.3764, -8.9489, 10.6637], [0.0115, -2.7719, 12.7956], [0.0116, 2.772, 12.7701], [5.9722, -3.3664, 6.4092], [5.9772, -0.7171, 6.3938], [7.1784, -2.7754, 8.5434], [7.199, -13.7254, 8.5046], [5.9772, -7.5106, 10.6499], [5.9722, -4.8612, 10.6346], [7.1781, -6.9312, 12.7711], [6.3069, -10.2514, 4.7973], [8.3605, -3.4051, 10.6668], [8.4535, -8.9978, 2.1239], [-0.0683, -2.7036, 4.2426], [-0.0682, 2.7036, 4.2793], [8.3764, -7.5064, 14.9019], [8.4074, -13.0863, 6.3918], [0.0035, -6.9194, 8.5201], [0.0036, -1.3082, 8.5237], [1.2281, 0.7078, 2.0831], [1.1419, -4.8656, 10.6711], [2.4323, 1.3386, 4.2634], [2.3128, -1.3217, 12.7996], [1.142, -3.3619, 6.3727], [1.2282, -0.7078, 6.4388], [2.3421, -2.7421, 8.4805], [2.4006, 2.7794, 8.5418], [3.5922, 0.7096, 6.3873], [3.5839, -4.8495, 14.9092], [4.7713, 1.3623, 8.49], [4.7712, -9.59, 8.5539], [3.4514, -3.4948, 10.531], [3.5364, -0.7661, 10.6436], [4.3857, -2.8751, 12.5709], [4.386, -5.3521, 4.4729], [5.8623, 0.5055, 10.5234], [6.078, -4.645, 1.9943], [6.307, -6.2041, 3.7247], [7.1781, -9.5242, 12.7945], [6.0781, -3.5827, 15.0495], [5.8618, -8.7333, 6.5205], [7.199, -10.9575, 8.5391], [7.1784, -5.4523, 8.5003], [1.1971, 4.8379, 6.3933], [1.1882, -0.7257, 14.9209], [2.4005, 5.4482, 8.5021], [2.342, -5.4855, 8.5633], [1.1883, 0.7256, 10.6449], [1.1971, 3.3897, 10.6504], [2.3129, 1.3218, 12.7662], [2.4323, -1.3386, 4.2585], [3.5839, -3.3781, 2.1346], [3.592, -8.9372, 10.6565], [4.7707, -2.7504, 4.2626], [4.7706, -5.4772, 12.7811], [3.5363, -7.4615, 6.4002], [3.4514, -4.7329, 6.5128], [4.791, -6.8718, 8.4941], [4.791, -1.3558, 8.5497], [8.454, -7.4573, 6.3982], [1.2295, -2.0711, 2.1211], [0.0041, 4.1139, 8.5219], [1.1849, -6.1655, 6.4014], [-0.0018, 0.0, 12.7828], [8.3489, -6.2195, 2.1348], [7.1889, -0.0123, 8.4867], [8.349, -10.2357, 6.3871], [7.1848, -4.2487, 12.775], [1.2296, 2.0712, 6.4008], [0.2174, 0.0, 4.261], [1.1849, -2.0622, 10.6424], [0.0001, -4.1138, 8.5219], [3.6232, -2.046, 14.8905], [2.3347, -4.1641, 12.7772], [3.6234, 2.046, 10.6753], [2.4068, 0.0029, 8.5366], [5.9883, -10.272, 10.6695], [4.7577, -4.1138, 0.0], [5.9851, -6.1456, 6.3295], [4.6598, -8.2276, 4.261], [8.3651, -2.0571, 6.3976], [7.1847, -3.979, 4.2687], [8.3651, -6.1706, 10.6462], [7.1889, -8.2153, 8.557], [3.5909, -6.1913, 10.6387], [2.4067, -8.2305, 8.5072], [3.5909, -2.0363, 6.4051], [2.3347, -4.0635, 4.2666], [5.9883, -6.1833, 14.8961], [4.7972, 0.0, 4.2609], [5.9851, -2.082, 10.7143], [4.7904, -4.1138, 8.5219], [7.3559, -8.2277, 4.2614]]}}}, "along c": {"the hops in one period of r²SCAN's route, each in some orientation and sense": [5, 5, 3, 2, 4, 4, 2, 3, 5, 5, 3, 2, 4, 4, 2, 3], "limiting hop": {"r²SCAN": 5, "PBEsol": 5, "RPBE": 5}, "energies and rates": "the same as along a", "log10 of the defect's own diffusion coefficient at 300 °C, in cm²/s": {"r²SCAN": -10.3, "PBEsol": -10.1, "RPBE": -9.2}}}, "for reference, copper's vacancy, calculated alike": {"migration barrier, eV": {"r²SCAN": 0.81, "PBEsol": 0.82, "RPBE": 0.69}, "activation energy, with its formation, eV": {"r²SCAN": 1.96, "PBEsol": 2.07, "RPBE": 1.68}}, "run_times": ["r²SCAN relaxation of the crystal, and its stresses in each functional, in our DFT code (6 atoms): 114 s on 16 vCPUs (AMD EPYC).", "r²SCAN relaxation in our DFT code, 10 runs (96 to 97 atoms): 9 to 14 s each on one H200.", "r²SCAN single point, with a search for lower electronic states, in our DFT code, 16 runs (96 to 97 atoms): 14 to 21 s each on one H200.", "PBEsol single point, with a search for lower electronic states, in our DFT code, 16 runs (96 to 97 atoms): 11 to 18 s each on one H200.", "RPBE single point, with a search for lower electronic states, in our DFT code, 16 runs (96 to 97 atoms): 12 to 20 s each on one H200.", "r²SCAN vibrations in our DFT code, 6 runs (96 to 97 atoms): 12 to 503 s each on one H200.", "search for forms and paths on a learned potential (97 atoms): 4,256 s on 16 vCPUs (AMD EPYC).", "r²SCAN single points on proposed structures in our DFT code, 5 runs (97 atoms): 25 to 138 s each on 16 vCPUs (AMD EPYC).", "r²SCAN climbing-image elastic band in our DFT code, 12 runs (97 atoms): 20 to 37 s each on one H200.", "r²SCAN vibrations, for some of the atoms, in our DFT code, 7 runs (97 atoms): 2,067 to 9,482 s each on 16 vCPUs (AMD EPYC, Intel Xeon)."]}